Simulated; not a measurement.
{"property": "energy of slip along a plane", "host": "CdS", "host_structure": "wurtzite", "slip": "slip by 1/3[-1 2 -1 0] on (1 0 -1 0)", "condition": "+2% of biaxial strain", "series": ["The slip by 1/3[-1 2 -1 0] on (1 0 -1 0) in wurtzite CdS, by biaxial strain"], "definition": "It's the generalised stacking-fault energy: the excess over the perfect crystal, for each unit of area, as the crystal above a plane slips on that below. Its highest value is the unstable fault energy, and isn't a dislocation's Peierls barrier. On the straight path the atoms and the cell relax only along the normal. Its second half mirrors its first. On the free path they also relax sideways, at right angles to the vector. No atom relaxes along the vector, and the plane keeps its smallest cell, so a lower route may exist. Where the plane has unlike gaps between its layers of atoms, the curve is for one of them, which the structure shows. The strain lies in the fault's plane, and the crystal is free along the normal.", "method": "r²SCAN, with plane waves and PAW, in a leaning periodic cell of 24 atoms with no vacuum, and one slip plane in its 21 Å. The learned potential PET-MAD mapped 165 shifts, up to 1.5 Å to either side of the straight path, in the unstrained neutral crystal. Its lowest route gave the free path's starts. The plane waves faded out smoothly about a cutoff of 390 eV, with Gaussian smearing of 0.05 eV, and energies are taken to zero width. It was relaxed on 6×4×1 k-points, and its energy is on 11×7×1 (generalised). The DFT code's search for lower electronic states ran on each final structure, and included magnetic ones. HSE06, PBEsol and LDA repeated the highest points as single points on r²SCAN's structures, at 300, 300 and 300 eV. The structures were scaled by 0.991 for PBEsol and 0.979 for LDA, which brings the pure host to that functional's own volume. HSE06 took the coarser mesh, and its energies add r²SCAN's change from that to the finer one. There is no spin–orbit coupling, and no vibration or temperature. Neighbours are listed out to 3.10 Å, or to 1.22 times the nearest one's distance if that is more.", "known_errors": "The energy of slip hasn't been checked against measurements. Cells half as long again moved six curves' tops by 0.3% on average. A search on a wider grid, with about four times the points, found no lower unbroken path for any of 20 curves drawn at random. The effect of strain or of carriers hasn't been checked against measurements.", "geometry_r2SCAN": {"vector_in_the_printed_cells_ang": [-4.247, 0.0, 0.0], "its_length_ang": 4.247, "gap_between_the_atomic_planes_ang": 2.35}, "straight_path": {"highest_energy_mJ_per_m2": {"r2SCAN": 644, "HSE06": 676, "PBEsol": 637, "LDA": 671}, "agreement": "The methods agree on the sign. They span 39, or 6% of their mean size.", "its_share_of_the_vector": 0.5, "steepest_slope_r2SCAN_GPa": 5.17, "curve_r2SCAN": {"share_of_the_vector": [0.062, 0.125, 0.188, 0.25, 0.312, 0.375, 0.438, 0.5], "energy_mJ_per_m2": [15.2, 61.1, 139, 247, 379, 511, 607, 644], "restoring_stress_GPa": [1.15, 2.32, 3.52, 4.6, 5.16, 4.54, 2.51, 0.0], "expansion_along_the_normal_ang": [0.0, -0.01, -0.01, 0.0, 0.02, 0.05, 0.1, 0.11], "gap_on_the_mesh_eV": [1.99, 1.94, 1.86, 1.77, 1.67, 1.58, 1.54, 1.44], "shortest_distance_across_the_plane_ang": ["S–Cd 2.56", "S–Cd 2.58", "S–Cd 2.61", "Cd–S 2.67", "Cd–S 2.76", "S–Cd 2.91", "Cd–S 3.12", "Cd–S 3.30"]}, "at_the_highest_point_r2SCAN": {"on_the_coarser_mesh_mJ_per_m2": 642, "nearest_inequivalent_atoms": [{"element": "Cd", "height_ang": -4.8, "neighbours_ang": "1 S at 2.548, 2 S at 2.554, 1 S at 2.570", "bader_charge_e": 0.94}, {"element": "S", "height_ang": -4.75, "neighbours_ang": "2 Cd at 2.565, 2 Cd at 2.570", "bader_charge_e": -0.95}, {"element": "S", "height_ang": -2.41, "neighbours_ang": "1 Cd at 2.548, 3 Cd at 2.568", "bader_charge_e": -0.91}, {"element": "Cd", "height_ang": -2.34, "neighbours_ang": "2 S at 2.570, 2 S at 2.611", "bader_charge_e": 0.93}, {"element": "Cd", "height_ang": -1.27, "neighbours_ang": "2 S at 2.567, 1 S at 2.575", "bader_charge_e": 0.97}, {"element": "S", "height_ang": -1.1, "neighbours_ang": "1 Cd at 2.575, 2 Cd at 2.611", "bader_charge_e": -0.98}], "cell_ang": [[4.247, 0.0, 0.0], [0.0, 6.9, 0.0], [-2.124, 0.0, 21.261]], "atoms_ang": ["Cd 0.000 6.884 1.145", "S 0.000 4.315 1.141", "S 2.124 0.865 2.277", "Cd 2.124 3.434 2.265", "Cd 2.124 6.884 4.682", "S 2.124 4.315 4.659", "S 0.000 0.865 5.821", "Cd 0.000 3.434 5.772", "Cd 0.000 6.884 8.235", "S 0.000 4.315 8.163", "S 2.124 0.865 9.472", "Cd 2.124 3.434 9.304", "Cd 0.000 6.884 11.844", "S 0.000 4.315 11.676", "S 2.124 0.865 12.985", "Cd 2.124 3.434 12.913", "Cd 2.124 6.884 15.376", "S 2.124 4.315 15.327", "S 0.000 0.865 16.489", "Cd 0.000 3.434 16.466", "Cd 0.000 6.884 18.883", "S 0.000 4.315 18.871", "S 2.124 0.865 20.007", "Cd 2.124 3.434 20.003"]}}, "free_path": {"highest_energy_mJ_per_m2": {"r2SCAN": 610, "HSE06": 619, "PBEsol": 606, "LDA": 656}, "agreement": "The methods agree on the sign. They span 50, or 8% of their mean size.", "its_share_of_the_vector": 0.5, "curve_r2SCAN": {"share_of_the_vector": [0.062, 0.125, 0.188, 0.25, 0.312, 0.375, 0.438, 0.5, 0.562, 0.625, 0.688, 0.75, 0.812, 0.875, 0.938], "energy_mJ_per_m2": [15.2, 61.0, 138, 246, 377, 505, 586, 610, 586, 505, 377, 246, 138, 61.0, 15.2], "restoring_stress_GPa": [1.14, 2.32, 3.5, 4.57, 5.11, 4.19, 1.79, 0.0, -1.79, -4.19, -5.11, -4.57, -3.5, -2.32, -1.14], "expansion_along_the_normal_ang": [0.0, 0.0, 0.0, 0.01, 0.03, 0.08, 0.17, 0.22, 0.17, 0.08, 0.03, 0.01, 0.0, 0.0, 0.0], "move_to_the_side_ang": [0.0, 0.0, 0.0, 0.0, 0.0, 0.0, 0.0, 0.0, 0.0, 0.0, 0.0, 0.0, 0.0, 0.0, 0.0], "gap_on_the_mesh_eV": [1.99, 1.94, 1.87, 1.78, 1.68, 1.61, 1.64, 1.6, 1.64, 1.61, 1.68, 1.78, 1.87, 1.94, 1.99], "shortest_distance_across_the_plane_ang": ["S–Cd 2.56", "S–Cd 2.58", "Cd–S 2.61", "Cd–S 2.66", "Cd–S 2.76", "S–Cd 2.96", "Cd–S 3.28", "Cd–S 3.53", "Cd–S 3.28", "S–Cd 2.96", "Cd–S 2.76", "Cd–S 2.66", "Cd–S 2.61", "S–Cd 2.58", "S–Cd 2.56"]}, "at_the_highest_point_r2SCAN": {"on_the_coarser_mesh_mJ_per_m2": 608, "nearest_inequivalent_atoms": [{"element": "S", "height_ang": -4.8, "neighbours_ang": "2 Cd at 2.562, 2 Cd at 2.574", "bader_charge_e": -0.95}, {"element": "S", "height_ang": -2.46, "neighbours_ang": "3 Cd at 2.556, 1 Cd at 2.615", "bader_charge_e": -0.92}, {"element": "Cd", "height_ang": -2.37, "neighbours_ang": "3 S at 2.571, 1 S at 2.615", "bader_charge_e": 0.93}, {"element": "Cd", "height_ang": -1.51, "neighbours_ang": "1 S at 2.493, 2 S at 2.556", "bader_charge_e": 0.95}, {"element": "S", "height_ang": -1.14, "neighbours_ang": "1 Cd at 2.493, 2 Cd at 2.570", "bader_charge_e": -0.95}, {"element": "Cd", "height_ang": 1.51, "neighbours_ang": "1 S at 2.492, 2 S at 2.555", "bader_charge_e": 0.95}], "cell_ang": [[4.247, 0.0, 0.0], [0.0, 6.9, 0.0], [-2.124, -0.002, 21.366]], "atoms_ang": ["Cd 0.000 6.905 1.096", "S 0.000 4.334 1.095", "S 2.124 0.882 2.229", "Cd 2.124 3.451 2.218", "Cd 2.124 6.914 4.637", "S 2.124 4.340 4.612", "S 0.000 0.882 5.777", "Cd 0.000 3.454 5.722", "Cd 0.000 6.944 8.210", "S 0.000 4.331 8.123", "S 2.124 0.804 9.441", "Cd 2.124 3.269 9.070", "Cd 0.000 6.717 12.089", "S 0.000 4.253 11.717", "S 2.124 0.878 13.035", "Cd 2.124 3.490 12.947", "Cd 2.124 6.901 15.437", "S 2.124 4.329 15.380", "S 0.000 0.887 16.547", "Cd 0.000 3.462 16.521", "Cd 0.000 6.899 18.940", "S 0.000 4.330 18.929", "S 2.124 0.882 20.063", "Cd 2.124 3.453 20.062"]}}, "perfect_crystal_r2SCAN": {"space_group": "P6_3mc (186)", "unstrained_cell_to_which_the_indices_refer": {"a_ang": 4.164, "b_ang": 4.164, "c_ang": 6.765, "alpha": 90.0, "beta": 90.0, "gamma": 120.0}, "bulk_modulus_at_fixed_shape_and_sites_GPa": 60, "unstrained_gap_eV": 1.64, "stress_xx_yy_zz_GPa_tension_positive": [1.4, 1.8, 0.0], "atoms": [{"element": "Cd", "neighbours_ang": "1 S at 2.553, 2 S at 2.561, 1 S at 2.570", "bader_charge_e": 0.95}, {"element": "S", "neighbours_ang": "1 Cd at 2.553, 2 Cd at 2.561, 1 Cd at 2.570", "bader_charge_e": -0.95}]}, "run_times": ["r²SCAN relaxation of the perfect crystal, in the DFT code (4 atoms): 13 s on 8 vCPUs (AMD EPYC).", "a search of paths of slip on the learned potential PET-MAD (16 atoms): 38 s on 16 vCPUs (AMD EPYC).", "r²SCAN single points of the perfect crystal, in the DFT code (24 atoms): 260 s on 8 vCPUs (Intel Xeon).", "r²SCAN relaxations and single points along a slip, in the DFT code, 3 runs (24 atoms): 108 to 1,561 s each on 16 vCPUs (AMD EPYC, AMD EPYC 9755, Intel Xeon).", "HSE06 single points on r²SCAN's structures, in the DFT code (24 atoms): 526 s on 16 vCPUs (Intel Xeon).", "PBEsol search for the perfect crystal's volume, in the DFT code (4 atoms): 5 s on 8 vCPUs (AMD EPYC).", "PBEsol single points on r²SCAN's structures, in the DFT code (24 atoms): 65 s on 16 vCPUs (AMD EPYC).", "LDA search for the perfect crystal's volume, in the DFT code (4 atoms): 4 s on 8 vCPUs (AMD EPYC).", "LDA single points on r²SCAN's structures, in the DFT code (24 atoms): 65 s on 16 vCPUs (AMD EPYC)."]}